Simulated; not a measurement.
{"formula": "RaCuP2O7", "space_group": "P-1", "property": "magnetic ground state among collinear orders", "method": {"name": "r²SCAN", "program": "dft", "known_error": "On insulators without a U in our tests, it told rightly whether a magnet has a net moment or is an antiferromagnet in 124 of 135, missed measured ordered moments by 0.4 μB on average, and gave an order to 9 of 22 that really have none."}, "notes": ["The moments are spins alone, and a site's is that within a sphere whose radius is about 0.4 of its atom's shortest bond.", "A label such as O1 counts that element's sites, in the structure's order.", "The values with spin–orbit coupling rest on a further run, with no atom moved and the spins started along c. All the others leave it out.", "Nearly all the compounds of Ra from which the hull is built are copies of like elements' compounds, so a missing competing phase is likelier than usual."], "caution": "Some of these results are doubtful; see the notes after them.", "structure": {"cell": {"a": 5.241, "b": 7.559, "c": 7.766, "alpha": 102.94, "beta": 90.94, "gamma": 95.65}, "sites": [["Ra", "2i", 0.1997, 0.2755, 0.4257], ["Cu", "2i", 0.1824, 0.1418, 0.9024], ["P", "2i", 0.2897, 0.6956, 0.9038], ["P", "2i", 0.3051, 0.7643, 0.2751], ["O", "2i", 0.0807, 0.8833, 0.2888], ["O", "2i", 0.0911, 0.8364, 0.9201], ["O", "2i", 0.227, 0.5381, 0.7501], ["O", "2i", 0.2711, 0.6232, 0.0851], ["O", "2i", 0.2927, 0.6548, 0.4154], ["O", "2i", 0.4358, 0.1211, 0.718], ["O", "2i", 0.4367, 0.2121, 0.0953]], "relaxed_in": "r²SCAN", "starting_structure": "a guess, made by putting other elements into another crystal's structure, with its cell estimated from like compounds, by learned potentials and a fit to DFT's volumes"}, "values": {"magnetic_order": "antiferromagnetic", "kind_of_order_is_decided_in_this_method": true, "net_moment_μB_per_formula_unit": 0.0, "site_moments_μB": {"Cu": [0.72, -0.72], "O1": [0.04, -0.04], "O2": [0.05, -0.05], "O6": [0.05, -0.05], "O7": [0.05, -0.05]}, "with_spin_orbit": {"sizes_of_spin_moments_μB": {"Cu": 0.71}}, "without_it_on_the_same_k_points": {"sizes_of_spin_moments_μB": {"Cu": 0.72}}, "list_of_orders": [{"order": "the ground state's order (spins opposed in none of the Cu–Cu pairs at 3.36 Å, all at 4.55 Å, all at 5.81 Å and none at 6.33 Å)", "energy_meV_per_magnetic_atom": -12.7}, {"order": "spins opposed in none of the Cu–Cu pairs at 3.36 Å, all at 4.55 Å, all at 5.81 Å and all at 6.33 Å", "energy_meV_per_magnetic_atom": -12.7}, {"order": "spins opposed in none of the Cu–Cu pairs at 3.36 Å, all at 4.55 Å, none at 5.81 Å and none at 6.33 Å", "energy_meV_per_magnetic_atom": -12.7}, {"order": "spins opposed in none of the Cu–Cu pairs at 3.36 Å, all at 4.55 Å, none at 5.81 Å and all at 6.33 Å", "energy_meV_per_magnetic_atom": -12.6}, {"order": "spins opposed in all of the Cu–Cu pairs at 3.36 Å, none at 4.55 Å, all at 5.81 Å and none at 6.33 Å", "energy_meV_per_magnetic_atom": -12.3}, {"order": "parallel spins", "energy_meV_per_magnetic_atom": 0}]}, "ground_state": {"method": "r²SCAN", "program": "dft", "energy_above_hull_meV_per_atom": 0}, "notes_on_the_results": {"notes": ["By their coarse meshes of k-points, the list's energies can be several meV off.", "Spins are parallel out to 3.36 Å, and opposed in all of the Cu–Cu pairs at 4.55 Å and in all at 5.24 Å. The spins form alternating (1 −1 0) layers, 4.5 Å apart.", "This is the lowest state found from 17 collinear starts. The list's distances and energies, per Cu, are from rougher runs with fewer k-points, on the structure relaxed from parallel spins. With the full k-points, and relaxed only where that promised a gain, this state lies 12.7 meV per Cu below parallel spins. Relaxing this order promised next to no gain, so its structure is the one to which the parallel start relaxed. The list leaves out further states, from −12.2 up.", "Without a U, the gap in r²SCAN of a compound with moments on an open d shell can be several times too narrow."]}}